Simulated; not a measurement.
{"material": "C2/m As₂Te₃(001) on P4₂/mbc PdSe(100)", "family": "junctions of semiconductors and insulators", "design": {"substrate": "PdSe", "film": "As2Te3", "fit": 1}, "method": "One abrupt interface between two stoichiometric slabs in vacuum, at 0 K, with the film strained to the substrate. Indices are on the axes of each space group's standard setting. Each crystal was relaxed beforehand in r²SCAN+rVV10 in VASP. The learned potential PET-MAD ranked its faces and endings, and with D3 chose the arrangement, and but for magnetic metals and some other magnets set the film's thinning and inner displacements and each slab's far face, which DFT holds as they are. r²SCAN+rVV10 in our DFT code (PAW, 480 eV, dipole correction) relaxed up to 6 Å on each side of the interface, and the same atoms of each slab alone, for up to three pairs of endings. The values are those of the pair with the highest work of separation less the cost of its two cuts, which is the potential's less what the bare slabs gain in DFT. Band edges are those of the unstrained bulk crystals in HSE06, plus any spin–orbit shift from r²SCAN in VASP, lined up by the atoms' potentials in each slab's middle, and followed to the interface along any field there.", "check_against_measurements": {"summary": "The valence offsets were compared with published measurements on 103 pairs, whatever face was measured, and the conduction offsets on 40, many of them derived from measured gaps. They were 0.91 and 0.93 eV off (root mean square). Half of the valence offsets were within 0.38 eV, but 19 missed by over 1 eV, and the worst by 3.9 eV. Sorted afterwards, those with a face that is said to be made neutral by a partly filled plane, or with a warning of a field, did no better than predicting no change, and those with a gap of over 6 eV were about 1.2 eV off. The work and the dipole are unchecked. About a fifth of the library was added after this comparison: most of its magnets, ordered alloys and semimetals, every crystal of over 24 atoms, and those with Pr, Nd or a noble gas.", "properties": {"valence offset": {"bar": "missed, with a mean error in a change of 0.92 eV, against a bar of 0.35 and 1.76 for predicting no change", "least_change_taken_as_resolved": "0.95 eV"}, "conduction offset": {"bar": "missed, with a mean error in a change of 0.70 eV, against a bar of 0.35 and 1.42 for predicting no change", "least_change_taken_as_resolved": "0.95 eV"}}}, "known_limit": "Our DFT code often warns that a k-mesh, which is shifted off Γ, lacks the crystal's symmetry. For 107 bulk crystals with that warning, the HSE06 gaps were within 0.1 eV of VASP's. Its effect on the slabs is untested.", "warnings": ["Spin–orbit coupling may close or invert As₂Te₃'s gap, which these edges don't allow for, so they may be out by a few tenths of an eV.", "Only those faces of PdSe that have small cells were tried, so it may have one of lower energy.", "Nothing tests how far the two crystals would react in time, or whether this interface could be grown. Other faces, endings or oxygen contents can give very different values."], "caution": "Some of these results are doubtful; see the notes after them.", "substrate": {"formula": "PdSe", "space_group": "P4_2/mbc", "lattice_lengths_A": [11.649, 11.649, 7.026], "face": "(100)", "cells_in_the_ending": 1, "outer_planes_before_relaxing": "Pd, Pd₂Se₄ at 0.7 Å, Pd₂ at 1.1 Å, Se₂ at 1.5 Å", "on_the_relaxed_bare_face": "each element's outermost atom lies at a depth of 0.0 Å for Se and 0.2 Å for Pd", "hse06_gap_eV": 0.91, "r2scan_rvv10_gap_without_spin_orbit_coupling_eV": 0.36, "spin_orbit_coupling_included": true, "bare_ionisation_energy_eV": 6.08, "bare_electron_affinity_eV": 5.17}, "film": {"formula": "As2Te3", "space_group": "C2/m", "lattice_lengths_A": [14.653, 4.022, 10.022], "face": "(001)", "cells_in_the_ending": 1, "outer_planes_before_relaxing": "As, Te at 1.0 Å, Te at 1.5 Å, As at 3.0 Å", "on_the_relaxed_bare_face": "each element's outermost atom lies at a depth of 0.0 Å for As and 0.8 Å for Te", "note": "The lattice lengths are the unstrained crystal's, and the bare levels the strained film's.", "hse06_gap_eV": 0.67, "r2scan_rvv10_gap_without_spin_orbit_coupling_eV": 0.57, "spin_orbit_coupling_included": true, "bare_ionisation_energy_eV": 4.81, "bare_electron_affinity_eV": 4.15}, "fit": "6 cells of As₂Te₃(001) on 2 of PdSe(100), with [010] along [010], in 163.7 Å² and 372 atoms; the film is strained by −3.5% and −4.1% in the plane and +3.4% along its normal", "values": {"valence_offset_eV": 0.41, "conduction_offset_eV": 0.17, "work_of_separation_J_per_m2": 0.72, "shortest_distance_across_A": 2.37, "interface_dipole_eV": -0.85, "alignment": "staggered (type II), with the lower conduction edge in PdSe and the higher valence edge in As₂Te₃"}, "standard_errors": {}, "definitions": {"valence_offset_eV": "The film's valence edge less the substrate's.", "conduction_offset_eV": "The film's conduction edge less the substrate's.", "work_of_separation_J_per_m2": "The energy to part the interface into two relaxed slabs, with the film still strained.", "shortest_distance_across_A": "The shortest distance between an atom of the substrate and one of the film.", "interface_dipole_eV": "How far joining raises the film's levels against the substrate's, from where a common vacuum level puts them."}, "search": ["the learned potential PET-MAD, with D3's dispersion, relaxed 32 placings of 2 pairs of endings, and has a work of separation of 0.81 J/m² for this one", "PdSe ends, before relaxing and in one cell of its face, in Pd, Pd₂Se₄ at 0.7 Å, Pd₂ at 1.1 Å, Se₂ at 1.5 Å", "As₂Te₃ ends, before relaxing and in one cell of its face, in As, Te at 1.0 Å, Te at 1.5 Å, As at 3.0 Å"], "other_endings": ["in the same DFT with PdSe ending in Pd, Se₂ at 0.6 Å, Pd₂ at 1.1 Å, Pd₂Se₄ at 1.5 Å, which ranks 0.04 J/m² behind: valence offset +0.38 eV, conduction offset +0.13 eV, dipole −0.76 eV and work of separation 0.74 J/m², with a bare ionisation energy of 5.95 eV for PdSe and As–Pd nearest across (its joined cell's furthest atom, of Te, moved 1.27 Å; less sure, for next to no gap in the joined cell, a rearranged joined cell and the start of a reaction or of mixing)"], "bonding": "shortest distance across 2.37 Å (As–Pd, the film's atom first); contacts within 1.17 times their covalent radii and 0.7 Å of both atoms' shortest: As–Pd 3.7 per nm² at 2.37–2.45 Å, As–Se 2.4 per nm² at 2.48–2.53 Å, Te–Pd 2.4 per nm² at 2.69–2.78 Å", "structure": {"cell_A": [[0.0, 11.649, 0.0], [-14.051, 0.0, 0.0], [0.0, 0.0, 67.2]], "symbols": "Pd Se Se Se Se Pd Pd Pd Pd Se Se Pd Pd Se Se Pd Pd Pd Pd Se Se Se Se Pd Pd Se Se Se Se Pd Pd Pd Pd Se Se Pd Pd Se Se Pd Pd Pd Pd Se Se Se Se Pd Pd Se Se Se Se Pd Pd Pd Pd Se Se Pd Pd Se Se Pd Pd Pd Pd Se Se Se Se Pd Pd Se Se Se Se Pd Pd Pd Pd Se Se Pd Pd Se Se Pd Pd Pd Pd Se Se Se Se Pd Pd Se Se Se Se Pd Pd Pd Pd Se Se Pd Pd Se Se Pd Pd Pd Pd Se Se Se Se Pd Pd Se Se Se Se Pd Pd Pd Pd Se Se Pd Pd Se Se Pd Pd Pd Pd Se Se Se Se Pd Pd Se Se Se Se Pd Pd Pd Pd Se Se Pd Pd Se Se Pd Pd Pd Pd Se Se Se Se Pd Pd Se Se Se Se Pd Pd Pd Pd Se Se Pd Pd Se Se Pd Pd Pd Pd Se Se Se Se Pd As Te Te As Te Te As Te Te As As Te Te As Te Te As Te Te As As Te Te As Te Te As Te Te As As Te Te As Te Te As Te Te As As Te Te As Te Te As Te Te As As Te Te As Te Te As Te Te As As Te Te As Te Te As Te Te As As Te Te As Te Te As Te Te As As Te Te As Te Te As Te Te As As Te Te As Te Te As Te Te As As Te Te As Te Te As Te Te As As Te Te As Te Te As Te Te As As Te Te As Te Te As Te Te As As Te Te As Te Te As Te Te As As Te Te As Te Te As Te Te As As Te Te As Te Te As Te Te As As Te Te As Te Te As Te Te As As Te Te As Te Te As Te Te As", "substrate_atoms": 192, "positions_from_the_learned_potential_A": [[-7.02, 2.46, 7.55], [-5.35, 4.37, 7.37], [-1.66, 4.37, 7.37], [-1.61, 9.22, 7.63], [-5.41, 9.21, 7.64], [-1.47, 6.81, 7.97], [-5.54, 6.81, 7.97], [-3.51, 10.69, 8.1], [-3.51, 2.9, 8.07], [-5.12, 1.09, 8.42], [-1.9, 1.09, 8.42], [-7.02, 4.52, 9.27], [-7.02, 9.86, 9.4], [-5.08, 7.1, 10.29], [-1.95, 7.1, 10.29], [-3.51, 9.01, 10.53], [-3.51, 5.29, 10.81], [-5.3, 1.3, 10.86], [-1.73, 1.3, 10.86], [-1.61, 3.76, 10.96], [-5.41, 3.76, 10.97], [-1.7, 10.52, 11.05], [-5.33, 10.52, 11.05], [-7.03, 7.31, 11.73], [-7.03, 4.31, 12.72], [-5.27, 1.12, 13.32], [-1.76, 1.12, 13.32], [-5.44, 7.89, 13.48], [-1.58, 7.89, 13.48], [-1.76, 10.33, 13.51], [-5.27, 10.33, 13.51], [-3.51, 6.35, 13.71], [-3.51, 2.7, 13.86], [-1.93, 4.54, 14.26], [-5.09, 4.54, 14.26], [-7.03, 1.66, 14.9], [-7.03, 7.48, 15.33], [-1.93, 10.37, 15.96], [-5.09, 10.37, 15.96], [-3.51, 8.52, 16.36], [-3.51, 0.53, 16.51], [-5.27, 4.51, 16.71], [-1.76, 4.51, 16.71], [-5.44, 2.06, 16.74], [-1.58, 2.06, 16.74], [-1.76, 6.95, 16.9], [-5.27, 6.95, 16.9], [-7.03, 10.14, 17.5], [-7.03, 1.51, 18.55], [-5.27, 4.7, 19.15], [-1.76, 4.7, 19.15], [-1.58, 9.59, 19.3], [-5.44, 9.59, 19.3], [-1.76, 7.14, 19.34], [-5.27, 7.14, 19.34], [-3.51, 11.12, 19.54], [-3.51, 3.13, 19.68], [-5.09, 1.28, 20.09], [-1.93, 1.28, 20.09], [-7.03, 4.16, 20.72], [-7.03, 9.99, 21.15], [-5.09, 7.1, 21.78], [-1.93, 7.1, 21.78], [-3.51, 8.95, 22.19], [-3.51, 5.3, 22.33], [-5.27, 1.31, 22.53], [-1.76, 1.31, 22.53], [-1.58, 3.76, 22.57], [-5.44, 3.76, 22.57], [-1.76, 10.52, 22.72], [-5.27, 10.52, 22.72], [-7.03, 7.34, 23.32], [-7.01, 4.31, 24.37], [-5.23, 1.04, 24.96], [-1.66, 1.05, 25.0], [-5.35, 7.81, 25.02], [-1.58, 7.8, 25.11], [-1.69, 10.25, 25.18], [-5.18, 10.23, 25.13], [-3.46, 6.24, 25.32], [-3.45, 2.6, 25.47], [-1.88, 4.45, 25.99], [-5.04, 4.43, 25.8], [-6.95, 1.66, 26.57], [-6.94, 7.37, 26.81], [-1.67, 10.15, 27.67], [-4.84, 10.11, 27.55], [-3.25, 8.28, 28.05], [-3.25, 0.32, 27.98], [-5.3, 4.29, 28.25], [-1.96, 4.34, 28.47], [-5.15, 1.85, 28.19], [-1.45, 1.92, 28.46], [-1.47, 6.73, 28.62], [-5.13, 6.7, 28.26], [-6.7, 9.99, 29.3], [-14.05, 2.46, 7.55], [-12.38, 4.37, 7.37], [-8.69, 4.37, 7.37], [-8.64, 9.22, 7.63], [-12.44, 9.21, 7.64], [-8.5, 6.81, 7.97], [-12.57, 6.81, 7.97], [-10.54, 10.69, 8.1], [-10.53, 2.9, 8.07], [-12.14, 1.09, 8.42], [-8.92, 1.09, 8.42], [-14.05, 4.52, 9.27], [-14.05, 9.86, 9.4], [-12.1, 7.1, 10.29], [-8.97, 7.1, 10.29], [-10.54, 9.01, 10.53], [-10.54, 5.29, 10.81], [-12.32, 1.3, 10.86], [-8.75, 1.3, 10.86], [-8.63, 3.76, 10.96], [-12.44, 3.76, 10.97], [-8.73, 10.52, 11.05], [-12.35, 10.52, 11.05], [-0.0, 7.31, 11.73], [0.0, 4.31, 12.72], [-12.29, 1.12, 13.32], [-8.78, 1.12, 13.32], [-12.47, 7.89, 13.48], [-8.61, 7.89, 13.48], [-8.78, 10.33, 13.51], [-12.29, 10.33, 13.51], [-10.54, 6.35, 13.71], [-10.54, 2.7, 13.86], [-8.96, 4.54, 14.26], [-12.12, 4.54, 14.26], [0.0, 1.66, 14.9], [0.0, 7.48, 15.33], [-8.96, 10.37, 15.96], [-12.12, 10.37, 15.96], [-10.54, 8.52, 16.36], [-10.54, 0.53, 16.51], [-12.29, 4.51, 16.71], [-8.78, 4.51, 16.71], [-12.47, 2.06, 16.74], [-8.61, 2.06, 16.74], [-8.78, 6.95, 16.9], [-12.29, 6.95, 16.9], [0.0, 10.14, 17.5], [0.0, 1.51, 18.55], [-12.29, 4.7, 19.15], [-8.78, 4.7, 19.15], [-8.61, 9.59, 19.3], [-12.47, 9.59, 19.3], [-8.78, 7.14, 19.34], [-12.29, 7.14, 19.34], [-10.54, 11.12, 19.54], [-10.54, 3.13, 19.68], [-12.12, 1.28, 20.09], [-8.96, 1.28, 20.09], [0.0, 4.16, 20.72], [0.0, 9.99, 21.15], [-12.12, 7.1, 21.78], [-8.96, 7.1, 21.78], [-10.54, 8.95, 22.19], [-10.54, 5.3, 22.33], [-12.29, 1.31, 22.53], [-8.78, 1.31, 22.53], [-8.61, 3.76, 22.57], [-12.47, 3.76, 22.57], [-8.78, 10.52, 22.72], [-12.29, 10.52, 22.72], [0.0, 7.34, 23.32], [-14.04, 4.32, 24.37], [-12.23, 1.17, 24.94], [-8.72, 1.18, 24.99], [-12.41, 7.95, 25.04], [-8.58, 7.95, 25.12], [-8.71, 10.39, 25.19], [-12.22, 10.38, 25.15], [-10.48, 6.41, 25.29], [-10.48, 2.76, 25.5], [-8.9, 4.62, 25.98], [-12.06, 4.62, 25.78], [-13.97, 1.69, 26.55], [-13.97, 7.38, 26.84], [-8.69, 10.54, 27.68], [-11.88, 10.55, 27.56], [-10.27, 8.72, 28.03], [-10.29, 0.75, 28.0], [-12.34, 4.74, 28.23], [-9.03, 4.69, 28.46], [-12.22, 2.31, 28.14], [-8.46, 2.29, 28.45], [-8.53, 7.11, 28.62], [-12.1, 7.16, 28.31], [-13.73, 10.61, 29.29], [-6.6, 7.41, 59.83], [-2.04, 5.48, 59.0], [-5.57, 5.47, 58.32], [-1.28, 7.42, 56.96], [-3.75, 7.42, 55.81], [-0.28, 5.48, 55.15], [-2.77, 5.47, 53.99], [-5.39, 5.53, 52.52], [-1.89, 7.43, 52.0], [-4.32, 7.46, 50.97], [-0.52, 5.44, 49.64], [-2.95, 5.47, 48.62], [-6.45, 5.43, 48.1], [-2.07, 7.43, 46.62], [-4.54, 7.43, 45.46], [-1.06, 5.46, 44.83], [-3.54, 5.47, 43.67], [-6.17, 5.53, 42.2], [-2.67, 7.43, 41.68], [-5.09, 7.46, 40.64], [-1.3, 5.44, 39.32], [-3.72, 5.47, 38.3], [-0.21, 7.37, 37.77], [-2.84, 7.43, 36.29], [-5.28, 7.61, 35.08], [-1.78, 5.52, 34.58], [-4.2, 5.82, 33.3], [-6.91, 5.91, 31.99], [-3.44, 7.83, 31.36], [-5.93, 7.83, 30.32], [-13.63, 5.47, 59.83], [-9.07, 3.54, 59.0], [-12.59, 3.53, 58.32], [-8.3, 5.48, 56.96], [-10.77, 5.48, 55.81], [-7.31, 3.53, 55.15], [-9.79, 3.53, 53.99], [-12.42, 3.59, 52.52], [-8.91, 5.48, 52.0], [-11.34, 5.52, 50.97], [-7.55, 3.5, 49.64], [-9.97, 3.53, 48.62], [-13.48, 3.48, 48.1], [-9.09, 5.49, 46.62], [-11.57, 5.49, 45.46], [-8.09, 3.52, 44.83], [-10.57, 3.53, 43.67], [-13.2, 3.59, 42.2], [-9.69, 5.48, 41.68], [-12.12, 5.52, 40.64], [-8.32, 3.5, 39.32], [-10.75, 3.53, 38.3], [-7.23, 5.43, 37.77], [-9.87, 5.49, 36.29], [-12.3, 5.23, 35.13], [-8.82, 3.49, 34.56], [-11.23, 3.17, 33.27], [-13.96, 3.09, 31.98], [-10.1, 5.03, 31.12], [-12.67, 4.9, 30.58], [-6.6, 11.3, 59.83], [-2.04, 9.36, 59.0], [-5.57, 9.36, 58.32], [-1.28, 11.3, 56.96], [-3.75, 11.3, 55.81], [-0.28, 9.36, 55.15], [-2.77, 9.35, 53.99], [-5.39, 9.41, 52.52], [-1.89, 11.31, 52.0], [-4.32, 11.34, 50.97], [-0.52, 9.32, 49.64], [-2.95, 9.35, 48.62], [-6.45, 9.31, 48.1], [-2.07, 11.32, 46.62], [-4.54, 11.32, 45.46], [-1.06, 9.34, 44.83], [-3.54, 9.35, 43.67], [-6.17, 9.41, 42.2], [-2.67, 11.31, 41.68], [-5.09, 11.34, 40.64], [-1.3, 9.32, 39.32], [-3.72, 9.35, 38.3], [-0.21, 11.25, 37.77], [-2.84, 11.32, 36.29], [-5.31, 11.63, 35.09], [-1.89, 9.37, 34.53], [-4.47, 9.68, 33.13], [-7.17, 9.95, 32.03], [-3.45, 11.62, 31.23], [-5.85, 0.44, 30.14], [-13.63, 9.36, 59.83], [-9.07, 7.42, 59.0], [-12.59, 7.42, 58.32], [-8.3, 9.36, 56.96], [-10.77, 9.36, 55.81], [-7.31, 7.42, 55.15], [-9.79, 7.41, 53.99], [-12.42, 7.47, 52.52], [-8.91, 9.37, 52.0], [-11.34, 9.4, 50.97], [-7.55, 7.38, 49.64], [-9.97, 7.41, 48.62], [-13.48, 7.37, 48.1], [-9.09, 9.37, 46.62], [-11.57, 9.38, 45.46], [-8.09, 7.4, 44.83], [-10.57, 7.41, 43.67], [-13.2, 7.47, 42.2], [-9.69, 9.37, 41.68], [-12.12, 9.4, 40.64], [-8.32, 7.38, 39.32], [-10.75, 7.41, 38.3], [-7.23, 9.31, 37.77], [-9.87, 9.37, 36.29], [-12.34, 9.05, 35.1], [-8.82, 7.4, 34.57], [-11.31, 7.22, 33.38], [-13.91, 6.84, 31.91], [-10.43, 9.04, 31.3], [-12.83, 8.58, 30.22], [-6.6, 3.53, 59.83], [-2.04, 1.6, 59.0], [-5.57, 1.59, 58.32], [-1.28, 3.53, 56.96], [-3.75, 3.53, 55.81], [-0.28, 1.59, 55.15], [-2.77, 1.59, 53.99], [-5.39, 1.64, 52.52], [-1.89, 3.54, 52.0], [-4.32, 3.58, 50.97], [-0.52, 1.56, 49.64], [-2.95, 1.58, 48.62], [-6.45, 1.54, 48.1], [-2.07, 3.55, 46.62], [-4.54, 3.55, 45.46], [-1.06, 1.58, 44.83], [-3.54, 1.59, 43.67], [-6.17, 1.64, 42.2], [-2.67, 3.54, 41.68], [-5.09, 3.58, 40.64], [-1.3, 1.56, 39.32], [-3.72, 1.58, 38.3], [-0.21, 3.48, 37.77], [-2.84, 3.55, 36.29], [-5.27, 3.78, 35.11], [-1.81, 1.61, 34.55], [-4.28, 1.79, 33.31], [-6.92, 2.13, 31.87], [-3.09, 3.93, 31.13], [-5.66, 4.09, 30.59], [-13.63, 1.59, 59.83], [-9.07, 11.3, 59.0], [-12.59, 11.3, 58.32], [-8.3, 1.59, 56.96], [-10.77, 1.59, 55.81], [-7.31, 11.3, 55.15], [-9.79, 11.3, 53.99], [-12.42, 11.35, 52.52], [-8.91, 1.6, 52.0], [-11.34, 1.64, 50.97], [-7.55, 11.26, 49.64], [-9.97, 11.29, 48.62], [-13.48, 11.25, 48.1], [-9.09, 1.61, 46.62], [-11.57, 1.61, 45.46], [-8.09, 11.28, 44.83], [-10.57, 11.3, 43.67], [-13.2, 11.35, 42.2], [-9.69, 1.6, 41.68], [-12.12, 1.64, 40.64], [-8.32, 11.26, 39.32], [-10.75, 11.29, 38.3], [-7.23, 1.54, 37.77], [-9.87, 1.61, 36.29], [-12.31, 1.41, 35.09], [-8.93, 11.31, 34.52], [-11.52, 10.99, 33.1], [-0.18, 10.73, 32.01], [-10.56, 1.2, 31.28], [-13.1, 1.2, 30.19]], "relaxed_positions_A": [[-7.02, 2.46, 7.55], [-5.35, 4.37, 7.37], [-1.66, 4.37, 7.37], [-1.61, 9.22, 7.63], [-5.41, 9.21, 7.64], [-1.47, 6.81, 7.97], [-5.54, 6.81, 7.97], [-3.51, 10.69, 8.1], [-3.51, 2.9, 8.07], [-5.12, 1.09, 8.42], [-1.9, 1.09, 8.42], [-7.02, 4.52, 9.27], [-7.02, 9.86, 9.4], [-5.08, 7.1, 10.29], [-1.95, 7.1, 10.29], [-3.51, 9.01, 10.53], [-3.51, 5.29, 10.81], [-5.3, 1.3, 10.86], [-1.73, 1.3, 10.86], [-1.61, 3.76, 10.96], [-5.41, 3.76, 10.97], [-1.7, 10.52, 11.05], [-5.33, 10.52, 11.05], [-7.03, 7.31, 11.73], [-7.03, 4.31, 12.72], [-5.27, 1.12, 13.32], [-1.76, 1.12, 13.32], [-5.44, 7.89, 13.48], [-1.58, 7.89, 13.48], [-1.76, 10.33, 13.51], [-5.27, 10.33, 13.51], [-3.51, 6.35, 13.71], [-3.51, 2.7, 13.86], [-1.93, 4.54, 14.26], [-5.09, 4.54, 14.26], [-7.03, 1.66, 14.9], [-7.03, 7.48, 15.33], [-1.93, 10.37, 15.96], [-5.09, 10.37, 15.96], [-3.51, 8.52, 16.36], [-3.51, 0.53, 16.51], [-5.27, 4.51, 16.71], [-1.76, 4.51, 16.71], [-5.44, 2.06, 16.74], [-1.58, 2.06, 16.74], [-1.76, 6.95, 16.9], [-5.27, 6.95, 16.9], [-7.03, 10.14, 17.5], [-7.03, 1.51, 18.55], [-5.27, 4.7, 19.15], [-1.76, 4.7, 19.15], [-1.58, 9.59, 19.3], [-5.44, 9.59, 19.3], [-1.76, 7.14, 19.34], [-5.27, 7.14, 19.34], [-3.51, 11.12, 19.54], [-3.51, 3.13, 19.68], [-5.09, 1.28, 20.09], [-1.93, 1.28, 20.09], [-7.03, 4.16, 20.72], [-7.03, 9.99, 21.15], [-5.09, 7.1, 21.78], [-1.93, 7.1, 21.78], [-3.51, 8.95, 22.19], [-3.51, 5.3, 22.33], [-5.27, 1.31, 22.53], [-1.76, 1.31, 22.53], [-1.58, 3.76, 22.57], [-5.44, 3.76, 22.57], [-1.76, 10.52, 22.72], [-5.27, 10.52, 22.72], [-7.03, 7.34, 23.32], [-7.02, 4.32, 24.38], [-5.26, 1.05, 24.96], [-1.69, 1.05, 25.0], [-5.36, 7.82, 25.03], [-1.59, 7.8, 25.1], [-1.7, 10.25, 25.19], [-5.21, 10.25, 25.14], [-3.47, 6.25, 25.33], [-3.48, 2.6, 25.51], [-1.9, 4.46, 25.98], [-5.05, 4.45, 25.84], [-6.99, 1.71, 26.57], [-6.95, 7.37, 26.83], [-1.69, 10.15, 27.69], [-4.87, 10.11, 27.57], [-3.28, 8.28, 28.0], [-3.29, 0.32, 27.96], [-5.28, 4.29, 28.3], [-2.02, 4.31, 28.46], [-5.18, 1.86, 28.2], [-1.49, 1.9, 28.46], [-1.53, 6.72, 28.63], [-5.16, 6.7, 28.29], [-6.62, 9.93, 29.43], [-14.05, 2.46, 7.55], [-12.38, 4.37, 7.37], [-8.69, 4.37, 7.37], [-8.64, 9.22, 7.63], [-12.44, 9.21, 7.64], [-8.5, 6.81, 7.97], [-12.57, 6.81, 7.97], [-10.54, 10.69, 8.1], [-10.53, 2.9, 8.07], [-12.14, 1.09, 8.42], [-8.92, 1.09, 8.42], [-14.05, 4.52, 9.27], [-14.05, 9.86, 9.4], [-12.1, 7.1, 10.29], [-8.97, 7.1, 10.29], [-10.54, 9.01, 10.53], [-10.54, 5.29, 10.81], [-12.32, 1.3, 10.86], [-8.75, 1.3, 10.86], [-8.63, 3.76, 10.96], [-12.44, 3.76, 10.97], [-8.73, 10.52, 11.05], [-12.35, 10.52, 11.05], [-0.0, 7.31, 11.73], [0.0, 4.31, 12.72], [-12.29, 1.12, 13.32], [-8.78, 1.12, 13.32], [-12.47, 7.89, 13.48], [-8.61, 7.89, 13.48], [-8.78, 10.33, 13.51], [-12.29, 10.33, 13.51], [-10.54, 6.35, 13.71], [-10.54, 2.7, 13.86], [-8.96, 4.54, 14.26], [-12.12, 4.54, 14.26], [0.0, 1.66, 14.9], [0.0, 7.48, 15.33], [-8.96, 10.37, 15.96], [-12.12, 10.37, 15.96], [-10.54, 8.52, 16.36], [-10.54, 0.53, 16.51], [-12.29, 4.51, 16.71], [-8.78, 4.51, 16.71], [-12.47, 2.06, 16.74], [-8.61, 2.06, 16.74], [-8.78, 6.95, 16.9], [-12.29, 6.95, 16.9], [0.0, 10.14, 17.5], [0.0, 1.51, 18.55], [-12.29, 4.7, 19.15], [-8.78, 4.7, 19.15], [-8.61, 9.59, 19.3], [-12.47, 9.59, 19.3], [-8.78, 7.14, 19.34], [-12.29, 7.14, 19.34], [-10.54, 11.12, 19.54], [-10.54, 3.13, 19.68], [-12.12, 1.28, 20.09], [-8.96, 1.28, 20.09], [0.0, 4.16, 20.72], [0.0, 9.99, 21.15], [-12.12, 7.1, 21.78], [-8.96, 7.1, 21.78], [-10.54, 8.95, 22.19], [-10.54, 5.3, 22.33], [-12.29, 1.31, 22.53], [-8.78, 1.31, 22.53], [-8.61, 3.76, 22.57], [-12.47, 3.76, 22.57], [-8.78, 10.52, 22.72], [-12.29, 10.52, 22.72], [0.0, 7.34, 23.32], [-14.05, 4.31, 24.38], [-12.25, 1.19, 24.95], [-8.75, 1.2, 24.98], [-12.43, 7.97, 25.07], [-8.58, 7.96, 25.12], [-8.71, 10.41, 25.2], [-12.26, 10.41, 25.15], [-10.49, 6.43, 25.31], [-10.5, 2.78, 25.53], [-8.93, 4.64, 25.97], [-12.08, 4.65, 25.81], [-14.0, 1.73, 26.55], [-14.01, 7.38, 26.85], [-8.71, 10.53, 27.69], [-11.91, 10.55, 27.58], [-10.3, 8.72, 28.02], [-10.31, 0.75, 27.95], [-12.31, 4.74, 28.28], [-9.05, 4.72, 28.46], [-12.24, 2.32, 28.15], [-8.51, 2.3, 28.47], [-8.56, 7.13, 28.63], [-12.14, 7.16, 28.34], [-13.65, 10.69, 29.43], [-6.64, 7.41, 59.87], [-2.08, 5.48, 59.04], [-5.61, 5.47, 58.36], [-1.32, 7.42, 57.0], [-3.79, 7.42, 55.85], [-0.33, 5.48, 55.19], [-2.81, 5.47, 54.04], [-5.44, 5.53, 52.56], [-1.93, 7.43, 52.04], [-4.36, 7.46, 51.01], [-0.56, 5.44, 49.68], [-2.99, 5.47, 48.66], [-6.5, 5.43, 48.14], [-2.11, 7.43, 46.66], [-4.59, 7.43, 45.5], [-1.1, 5.46, 44.88], [-3.59, 5.47, 43.71], [-6.21, 5.53, 42.24], [-2.71, 7.43, 41.72], [-5.13, 7.46, 40.68], [-1.34, 5.44, 39.36], [-3.77, 5.47, 38.34], [-0.25, 7.37, 37.82], [-2.89, 7.43, 36.33], [-5.3, 7.57, 35.08], [-1.81, 5.53, 34.62], [-4.2, 5.79, 33.38], [-6.91, 5.95, 31.93], [-3.35, 7.73, 31.45], [-5.81, 7.83, 30.4], [-13.67, 5.47, 59.87], [-9.11, 3.54, 59.04], [-12.63, 3.53, 58.36], [-8.34, 5.48, 57.0], [-10.81, 5.48, 55.85], [-7.35, 3.53, 55.19], [-9.83, 3.53, 54.04], [-12.46, 3.59, 52.56], [-8.96, 5.48, 52.04], [-11.38, 5.52, 51.01], [-7.59, 3.5, 49.68], [-10.02, 3.53, 48.66], [-13.52, 3.48, 48.14], [-9.14, 5.49, 46.66], [-11.61, 5.49, 45.5], [-8.13, 3.52, 44.88], [-10.61, 3.53, 43.71], [-13.24, 3.59, 42.24], [-9.73, 5.48, 41.72], [-12.16, 5.52, 40.68], [-8.36, 3.5, 39.36], [-10.79, 3.53, 38.34], [-7.27, 5.43, 37.82], [-9.91, 5.49, 36.33], [-12.34, 5.28, 35.19], [-8.85, 3.48, 34.6], [-11.22, 3.21, 33.34], [-13.97, 3.01, 31.9], [-9.94, 5.08, 31.07], [-12.55, 4.88, 30.64], [-6.64, 11.3, 59.87], [-2.08, 9.36, 59.04], [-5.61, 9.36, 58.36], [-1.32, 11.3, 57.0], [-3.79, 11.3, 55.85], [-0.33, 9.36, 55.19], [-2.81, 9.35, 54.04], [-5.44, 9.41, 52.56], [-1.93, 11.31, 52.04], [-4.36, 11.34, 51.01], [-0.56, 9.32, 49.68], [-2.99, 9.35, 48.66], [-6.5, 9.31, 48.14], [-2.11, 11.32, 46.66], [-4.59, 11.32, 45.5], [-1.1, 9.34, 44.88], [-3.59, 9.35, 43.71], [-6.21, 9.41, 42.24], [-2.71, 11.31, 41.72], [-5.13, 11.34, 40.68], [-1.34, 9.32, 39.36], [-3.77, 9.35, 38.34], [-0.25, 11.25, 37.82], [-2.89, 11.32, 36.33], [-5.34, 11.58, 35.07], [-1.93, 9.39, 34.55], [-4.41, 9.65, 33.18], [-7.26, 9.95, 32.06], [-3.43, 11.6, 31.27], [-5.83, 0.44, 30.18], [-13.67, 9.36, 59.87], [-9.11, 7.42, 59.04], [-12.63, 7.42, 58.36], [-8.34, 9.36, 57.0], [-10.81, 9.36, 55.85], [-7.35, 7.42, 55.19], [-9.83, 7.41, 54.04], [-12.46, 7.47, 52.56], [-8.96, 9.37, 52.04], [-11.38, 9.4, 51.01], [-7.59, 7.38, 49.68], [-10.02, 7.41, 48.66], [-13.52, 7.37, 48.14], [-9.14, 9.37, 46.66], [-11.61, 9.38, 45.5], [-8.13, 7.4, 44.88], [-10.61, 7.41, 43.71], [-13.24, 7.47, 42.24], [-9.73, 9.37, 41.72], [-12.16, 9.4, 40.68], [-8.36, 7.38, 39.36], [-10.79, 7.41, 38.34], [-7.27, 9.31, 37.82], [-9.91, 9.37, 36.33], [-12.37, 9.1, 35.08], [-8.85, 7.41, 34.62], [-11.3, 7.26, 33.44], [-13.91, 6.8, 31.91], [-10.43, 9.07, 31.34], [-12.83, 8.58, 30.28], [-6.64, 3.53, 59.87], [-2.08, 1.6, 59.04], [-5.61, 1.59, 58.36], [-1.32, 3.53, 57.0], [-3.79, 3.53, 55.85], [-0.33, 1.59, 55.19], [-2.81, 1.59, 54.04], [-5.44, 1.64, 52.56], [-1.93, 3.54, 52.04], [-4.36, 3.58, 51.01], [-0.56, 1.56, 49.68], [-2.99, 1.59, 48.66], [-6.5, 1.54, 48.14], [-2.11, 3.55, 46.66], [-4.59, 3.55, 45.5], [-1.1, 1.58, 44.88], [-3.59, 1.59, 43.71], [-6.21, 1.64, 42.24], [-2.71, 3.54, 41.72], [-5.13, 3.58, 40.68], [-1.34, 1.56, 39.36], [-3.77, 1.59, 38.34], [-0.25, 3.48, 37.82], [-2.89, 3.55, 36.33], [-5.32, 3.72, 35.19], [-1.83, 1.61, 34.61], [-4.27, 1.75, 33.4], [-6.91, 2.16, 31.87], [-2.9, 3.89, 31.06], [-5.52, 4.09, 30.65], [-13.67, 1.59, 59.87], [-9.11, 11.3, 59.04], [-12.63, 11.3, 58.36], [-8.34, 1.59, 57.0], [-10.81, 1.59, 55.85], [-7.35, 11.3, 55.19], [-9.83, 11.3, 54.04], [-12.46, 11.35, 52.56], [-8.96, 1.6, 52.04], [-11.38, 1.64, 51.01], [-7.59, 11.26, 49.68], [-10.02, 11.29, 48.66], [-13.52, 11.25, 48.14], [-9.14, 1.61, 46.66], [-11.61, 1.61, 45.5], [-8.13, 11.28, 44.88], [-10.61, 11.3, 43.71], [-13.24, 11.35, 42.24], [-9.73, 1.6, 41.72], [-12.16, 1.64, 40.68], [-8.36, 11.26, 39.36], [-10.79, 11.29, 38.34], [-7.27, 1.54, 37.82], [-9.91, 1.61, 36.33], [-12.33, 1.45, 35.08], [-8.96, 11.28, 34.54], [-11.46, 11.03, 33.15], [-0.24, 10.73, 32.05], [-10.44, 1.28, 31.35], [-12.91, 1.19, 30.26]], "largest_force_eV_per_A": 0.032}, "notes_on_the_results": {"warnings": ["Alone, the slab of PdSe has rearranged, moving an atom of Pd by 1.8 Å. Its bare levels are that slab's, and the work is measured against it."]}, "run_times": ["structure search with the learned potential PET-MAD and D3 (372 atoms): 904 s on 16 vCPUs (AMD EPYC).", "r²SCAN+rVV10 potentials and edges of a bulk crystal in our DFT code, 2 runs (10 to 48 atoms): 6 to 15 s each on 16 vCPUs (AMD EPYC).", "HSE06 band edges of a bulk crystal in our DFT code (48 atoms): 32 s on 60 vCPUs (AMD EPYC).", "HSE06 band edges of a bulk crystal in our DFT code (10 atoms): 19 s on 16 vCPUs (AMD EPYC).", "r²SCAN+rVV10 relaxation of a slab in our DFT code, 2 runs (372 atoms): 2,275 to 2,933 s each on 60 vCPUs (Intel Xeon).", "r²SCAN+rVV10 single point of a slab in our DFT code, 2 runs (372 atoms): 1,087 to 1,177 s each on 60 vCPUs (Intel Xeon).", "r²SCAN+rVV10 relaxation of a slab in our DFT code, 3 runs (180 to 192 atoms): 1,135 to 1,263 s each on 16 vCPUs (AMD EPYC, Intel Xeon).", "r²SCAN+rVV10 single point of a slab in our DFT code, 3 runs (180 to 192 atoms): 315 to 474 s each on 16 vCPUs (AMD EPYC, Intel Xeon)."]}